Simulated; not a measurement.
{"formula": "ZnGa5", "space_group": "P4/mmm", "property": "Bader charges", "method": {"name": "r²SCAN, with Bader's analysis of the density", "program": "our DFT code", "known_error": "In our tests on over 100 crystals, our DFT code's and VASP's mean charges of an element differed by 0.01 e in the median, and by about 0.3 e at most, in perchlorates, where our DFT code's match a calculation with all the electrons."}, "notes": ["A Bader charge is not an oxidation state: in a salt it's usually smaller, and in an alloy it also counts how the atoms share the space.", "Our own script averages the atoms' charges, and gives any maximum of the density on a bond between two like atoms of a non-metal or metalloid to those atoms.", "Electrons between the atoms, as in an electride, count as an atom's unless the density has a maximum there."], "values": {"mean_charges_e": {"Zn": 0.06, "Ga": -0.01}, "mean_basin_volumes_Å3": {"Zn": 15.1, "Ga": 17.6}}, "structure": {"cell": {"a": 2.891, "c": 12.329}, "sites": [["Zn", "1a", 0, 0, 0], ["Ga", "1d", 0.5, 0.5, 0.5], ["Ga", "2g", 0, 0, 0.3287], ["Ga", "2h", 0.5, 0.5, 0.1558]], "relaxed_in": "r²SCAN", "starting_structure": "a guess, made by putting other elements into a known structure and scaling its cell"}, "ground_state": {"method": "r²SCAN", "program": "our DFT code", "energy_above_hull_meV_per_atom": 128, "magnetic_order": "none"}, "run_times": {"this_property": ["Our DFT code, r²SCAN single point with Bader charges (6 atoms, 864 k-points): 12 s on 4 vCPUs (AMD EPYC)."]}}